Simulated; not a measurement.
{"series": "Single impacts of Ar at 25 eV on α-cristobalite SiO₂(101) with 4.9 single silanols per nm², after adding 2.5 HCl per nm², along the normal", "what_changes": "the aim", "about": "These values are gathered from the members' own records, and the series may have further members that aren't given here. A pair of members is compared in the methods that have both. The methods disagree on it if two put it in opposite orders, each by more than any stated margin, and it's otherwise too close to tell if one is within that margin. Signs are counted likewise. A percentage is null where the mean size is within the margin. Agreement between methods doesn't show that they're right.", "quantities": [{"quantity": "the projectile's greatest depth beneath the host's highest atom, in Å", "methods_and_checks": ["Each value is from one trajectory of a neutral atom into a slab at rest, by Born–Oppenheimer dynamics in VASP in the functional that is named. It hasn't been checked against measurements."], "members": [{"member": "a point 0.1 Å from the highest Si atom", "note": "Its own record lists a doubt.", "r²SCAN": 0.3}, {"member": "point 1 of an evenly scattered sequence", "note": "Its own record lists a doubt.", "r²SCAN": 1.5}]}, {"quantity": "the greatest kinetic energy of any of the slab's atoms, in eV", "methods_and_checks": ["Each value is from one trajectory of a neutral atom into a slab at rest, by Born–Oppenheimer dynamics in VASP in the functional that is named. It hasn't been checked against measurements."], "members": [{"member": "a point 0.1 Å from the highest Si atom", "note": "Its own record lists a doubt.", "r²SCAN": 9.93}, {"member": "point 1 of an evenly scattered sequence", "note": "Its own record lists a doubt.", "r²SCAN": 4.8}]}, {"quantity": "the potential energy at the step with the greatest force on the projectile, in eV", "methods_and_checks": ["Single points in VASP on structures from one r²SCAN trajectory for each member, counted from the slab at rest and the projectile far away. All the methods share those structures, and what an impact leaves is partly chance, so their agreement doesn't make a jump between members a trend. No such energy has been checked against a measurement."], "members": [{"member": "a point 0.1 Å from the highest Si atom", "note": "Its own record lists a doubt.", "r²SCAN": 7.08, "r²SCAN+rVV10": 6.96, "PBEsol": 6.7, "RPBE": 7.48, "HSE06": 7.07}, {"member": "point 1 of an evenly scattered sequence", "note": "Its own record lists a doubt.", "r²SCAN": 13.55, "r²SCAN+rVV10": 13.35, "PBEsol": 12.79, "RPBE": 14.22}], "agreement": {"margin": 0.2, "all methods": {"on_each_member's_sign": {"agree": 2, "disagree": 0}, "on_each_pair's_order": {"agree": 1, "disagree": 0}}, "r²SCAN+rVV10 against r²SCAN": {"on_each_member's_sign": {"agree": 2, "disagree": 0}, "on_each_pair's_order": {"agree": 1, "disagree": 0}, "mean_difference": -0.16, "mean_absolute_difference_as_percent_of_the_mean_size": 1.6, "mean_absolute_difference_in_changes_between_members_as_percent_of_their_mean_size": 1.2}, "PBEsol against r²SCAN": {"on_each_member's_sign": {"agree": 2, "disagree": 0}, "on_each_pair's_order": {"agree": 1, "disagree": 0}, "mean_difference": -0.57, "mean_absolute_difference_as_percent_of_the_mean_size": 5.5, "mean_absolute_difference_in_changes_between_members_as_percent_of_their_mean_size": 5.9}, "RPBE against r²SCAN": {"on_each_member's_sign": {"agree": 2, "disagree": 0}, "on_each_pair's_order": {"agree": 1, "disagree": 0}, "mean_difference": 0.535, "mean_absolute_difference_as_percent_of_the_mean_size": 5.2, "mean_absolute_difference_in_changes_between_members_as_percent_of_their_mean_size": 4.2}}}, {"quantity": "the lasting energy of the relaxed slab and of all that left it, in eV", "methods_and_checks": ["Single points in VASP on structures from one r²SCAN trajectory for each member, counted from the slab at rest and the projectile far away. All the methods share those structures, and what an impact leaves is partly chance, so their agreement doesn't make a jump between members a trend. No such energy has been checked against a measurement. The periodic cells are small, which can change what leaves and the damage. Such cells were tested against much larger ones with Ar, on a learned potential. Where either cell lost an atom off its top, both lost as many in about 70%. The counts of broken bonds differed by 28% of their mean. Bonds are judged by distance."], "members": [{"member": "a point 0.1 Å from the highest Si atom", "note": "Its own record lists a doubt.", "r²SCAN": 0.61, "r²SCAN+rVV10": 0.68, "PBEsol": 0.72, "RPBE": 0.33}, {"member": "point 1 of an evenly scattered sequence", "note": "Its own record lists a doubt.", "r²SCAN": 1.09, "r²SCAN+rVV10": 1.26, "PBEsol": 1.43, "RPBE": 0.52}], "agreement": {"margin": 0.3, "all methods": {"on_each_member's_sign": {"agree": 2, "disagree": 0}, "on_each_pair's_order": {"agree": 0, "disagree": 0, "too_close_to_tell": 1}}, "r²SCAN+rVV10 against r²SCAN": {"on_each_member's_sign": {"agree": 2, "disagree": 0}, "on_each_pair's_order": {"agree": 1, "disagree": 0}, "mean_difference": 0.12, "mean_absolute_difference_as_percent_of_the_mean_size": 14.1, "mean_absolute_difference_in_changes_between_members_as_percent_of_their_mean_size": 20.8}, "PBEsol against r²SCAN": {"on_each_member's_sign": {"agree": 2, "disagree": 0}, "on_each_pair's_order": {"agree": 1, "disagree": 0}, "mean_difference": 0.225, "mean_absolute_difference_as_percent_of_the_mean_size": 26.5, "mean_absolute_difference_in_changes_between_members_as_percent_of_their_mean_size": 47.9}, "RPBE against r²SCAN": {"on_each_member's_sign": {"agree": 2, "disagree": 0}, "on_each_pair's_order": {"agree": 0, "disagree": 0, "too_close_to_tell": 1}, "mean_difference": -0.425, "mean_absolute_difference_as_percent_of_the_mean_size": 50.0, "mean_absolute_difference_in_changes_between_members_as_percent_of_their_mean_size": 60.4}}}]}